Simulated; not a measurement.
{"formula": "Sn5Te7", "space_group": "P-3m1", "property": "electric field gradients and quadrupole couplings", "method": {"name": "r²SCAN+rVV10", "program": "dft", "known_error": "In our tests on 74 crystals, 83 quadrupole couplings of various elements lay typically 10% from the measured ones, and within 25% four times in five, though small ones can be far off."}, "notes": ["Spin–orbit coupling is left out, which can move the gradients at and beside Sn and Te. In our tests it moved some heavy elements' by next to nothing, and Bi's in Bi₂Se₃ by over half."], "caution": "Some of these results are doubtful; see the notes after them.", "values": {"sites": null}, "structure": {"cell": {"a": 4.265, "c": 24.149}, "sites": [["Sn", "1a", 0, 0, 0], ["Sn", "2d", "1/3", "2/3", 0.1615], ["Sn", "2d", "1/3", "2/3", 0.42], ["Te", "1b", 0, 0, 0.5], ["Te", "2c", 0, 0, 0.2293], ["Te", "2d", "1/3", "2/3", 0.6482], ["Te", "2d", "1/3", "2/3", 0.9241]], "relaxed_in": "r²SCAN+rVV10", "starting_structure": "a guess, made by putting other elements into another crystal's structure, and relaxing or resizing it with learned potentials"}, "ground_state": {"method": "r²SCAN+rVV10", "program": "dft", "energy_above_hull_meV_per_atom": 0, "magnetic_order": "none"}, "notes_on_the_results": {"notes": ["The gradients are for atoms at rest. Vzz is the tensor's principal value of largest size, in 10²¹ V/m², and η its asymmetry. A site's number counts its element's sites in the structure's order. None is given as a value, since a gradient at Sn didn't settle.", "The gradient at Sn1 didn't settle, since its Vzz of about −0.24 changes by 0.12 on a coarser mesh of k-points.", "At Sn2, Vzz = −0.038 along c and η = 0. A coarser mesh of k-points changes it by 17%.", "At Sn3, Vzz = +0.25 along c and η = 0.", "By Löwdin's projections, Sn2's p orbital along the axis of Vzz holds 0.73 electrons, and the two across it 0.71 each on average; Sn3's p orbital along the axis of Vzz holds 0.74 electrons, and the two across it 0.73 each on average. These counts move charge from anions to cations, so they compare only between sites with like neighbours, and to about 0.03 electron. In our tests an imbalance of under 0.2 electron followed the gradient poorly.", "Vzz at other sites: Te1 +1.97, Te2 +0.49, Te3 −4.92, Te4 +5.70. Vzz at Te1 is unsure, since it changes much with the k-points.", "At another element's site that isn't called unsure, a coarser mesh of k-points may change the gradient by up to a quarter, or by 0.04 × 10²¹ V/m² where it is small."]}, "run_times": {"this_property": ["r²SCAN+rVV10 single point with electric field gradients, 2 runs (12 atoms): 8 s (288 k-points) and 10 s (576 k-points) on 16 vCPUs (AMD EPYC).", "r²SCAN+rVV10 single point (12 atoms, 288 k-points): 21 s on 16 vCPUs (AMD EPYC).", "Together these used 10 vCPU-minutes."]}}